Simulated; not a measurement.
{"title": "Electromigration barriers: the Si interstitial in ZrSi2", "crystal": {"formula": "ZrSi2", "structure": "C49", "space group": "Cmcm (63)", "r²SCAN conventional cell's edges in Å, and its angles": [3.688, 14.866, 3.666, 90.0, 90.0, 90.0]}, "method": "Plane-wave PAW DFT in our DFT code, in a periodic cell of 96 sites, at the perfect crystal's lattice at 0 K, with no spin–orbit coupling or zero-point energy. The learned potential PET-MAD proposed the starting structures, and gives none of the values. Structures and vibrations are r²SCAN's, without spin, with 0.25 eV of Gaussian smearing and k-points about 0.24 Å⁻¹ apart. Energies are single points on an interpolated mesh that is three times as fine, extrapolated from 0.15 eV of smearing to none, each with a search for lower electronic and magnetic states at 0.30 Å⁻¹. PBEsol and RPBE take those structures, scaled to their own volumes of the crystal. The smooth cutoff's middle is 360 eV in r²SCAN and 360 eV in the others. Each energy is corrected to zero pressure, by r²SCAN's stress and bulk modulus. The vibrations of the saddle of hop 3 were run separately, in 2 minutes on an H100, and aren't among its listed runs.", "lab_check": "This method missed its lab check. The main method differed from the measured values of 12 energies of vacancies' formation and migration by 12% on average; 5 elements' activation energies of self-diffusion by 3% on average; 5 elements' diffusion coefficients at high temperatures by a factor of 6.9 on average (all too low); 7 tracers' activation energies in compounds by 27% on average (5 too high); and 4 tracers' diffusion coefficients in compounds by a factor of 110 on average (all too low). Those are in Al, Co, Cu, Mo, MoSi2, Ni2Si, Ni3Al, NiAl, TiAl and W, and we found no firm value for Ru, Rh or Ir. Only the compounds' tracers were outside our limits. Compounds were taken as exactly stoichiometric, though a slight excess of one element can move their energies by more than these misses.", "our_tests": "In r²SCAN, in five or six crystals of high symmetry, cells of over twice the size moved 24 single defects' formation energies by 2% on average (0.13 eV at most), and 10 vacancies' barriers by 2% (0.08 eV). One of those cells' 9 searches for an interstitial missed its lowest form, by 0.2 eV. Denser k-points moved such energies by under 1% on average, and prefactors by up to threefold. A second search, on another potential, repeated 20 of 20 defects' barriers, and VASP's single points differed on 13 by under 1% on average (0.04 eV at most). A search can still miss a lower form or route. ", "about": "As this defect travels it carries 1 Si atom with it. A migration barrier is the highest saddle of the lowest route found on which the defect advances without end, over the lowest form that has the same atoms, which needn't lie on that route. How much it carries depends on its number too, so the activation energy adds its formation energy, with atoms taken from or given to the bulk. That is an effective energy at 300 °C, with the chemical potentials that the bulk's single defects set at the exact composition. Rates are from classical harmonic transition-state theory, with the forms in equilibrium with each other, and are poor for barriers under about 0.15 eV. All methods use r²SCAN's vibrations of all the free atoms, in which any mode under 1.0 THz counts as that, but for a saddle's unstable one. Diffusion is that of a walk on the listed hops. A hop with no prefactor of its own takes that of r²SCAN's limiting one, and a form with no vibrations of its own takes the entropy of r²SCAN's lowest. The walk's count of parallel paths can be threefold off. The temperatures stand for a working chip, an accelerated test and the hottest step in making its wiring, at zero pressure. The current's force isn't calculated here. Lengths are in Å, volumes in Å³, charges in e and moments in μB. Bader charges are rough, and are left out where the program found their basins unstable.", "search": {"about": "The potential tried the extra atom's hops, alone and in exchange with a neighbour. The defect could have at most two further misplaced atoms or empty sites, within about 5 Å. It sought no saddle over 7 eV. r²SCAN screened the likely hops by single points, and refined the lowest routes by climbing-image elastic bands.", "on the potential": {"forms": 2, "elastic bands": 44}, "in r²SCAN": {"single points": 8, "relaxations": 1, "elastic bands": 4}}, "effective formation energy of its lowest form, eV": {"r²SCAN": 2.9, "PBEsol": 2.93, "RPBE": 2.82, "spread": "0.11 eV, or 4% of their mean size"}, "supercell": [[-7.3756, 0.0, 7.3328], [-7.3756, 0.0, -7.3328], [0.0, -14.8658, -7.3328]], "perfect crystal, in r²SCAN": {"Si": {"mean Bader charge": -0.72, "mean Bader volume": 18.3}, "Zr": {"mean Bader charge": 1.43, "mean Bader volume": 13.7}}, "forms, with energies over each method's lowest": [{"form": 1, "energy, eV": {"r²SCAN": 0.0, "PBEsol": 0.0, "RPBE": 0.0}, "in r²SCAN": {"parts": [{"part": "Si interstitial", "neighbours": {"Si": "2 at 2.31, 3 at 2.33", "Zr": "4 at 2.87"}, "Bader charge": -0.28, "Bader volume": 13.3}], "structure": {"elements, in order": "Si65Zr32", "positions": [[-11.0633, -6.6571, -0.9166], [-11.0578, -8.1928, -2.748], [-11.0958, -3.7139, -2.7279], [-3.6878, -11.1554, -8.2493], [-9.2174, -14.0739, -4.5829], [-9.2215, -0.7408, 0.9183], [-9.2229, -11.1595, -6.4225], [-9.1936, -3.7095, 2.7498], [-7.3755, -6.9251, -4.583], [-7.3756, -8.3063, -6.4602], [-7.3756, -3.6541, -6.6977], [-7.3756, -11.1603, -4.5828], [-7.3755, -6.6901, -0.9192], [-7.3755, -8.3069, -2.7058], [-7.3756, -3.6537, -2.4682], [-7.3755, -11.148, -0.9151], [-7.3755, -6.6749, 2.7497], [-7.3755, -8.2167, 0.9218], [-7.3756, -3.7128, 0.9332], [-7.3756, -11.1456, -11.9157], [-5.5288, -14.0806, -8.2533], [-5.5398, -0.7645, -2.7517], [-5.5315, -11.1532, -10.0871], [-5.5103, -3.7116, -0.8931], [-5.5341, -14.0738, -4.5829], [-5.5299, -0.7407, 0.9183], [-5.5284, -11.1595, -6.4225], [-5.5576, -3.7095, 2.7499], [-12.9044, -14.0808, -8.2453], [-5.53, -0.7408, 4.5815], [-5.5283, -11.1595, -2.7434], [-12.8858, -3.7118, -0.94], [-3.6807, -6.6701, -4.5831], [-3.6932, -8.1929, -6.418], [-11.031, -3.7141, 0.8949], [-3.6774, -11.1534, -4.583], [-3.6876, -6.657, -0.9166], [-3.6932, -8.1928, -2.7479], [-3.6554, -3.7139, -2.728], [-11.0634, -11.1554, -8.2493], [-11.0704, -6.6701, -4.583], [-11.0577, -8.1928, -6.418], [-3.7202, -3.714, 0.895], [-11.0737, -11.1533, -4.583], [-1.847, -14.0808, -8.2453], [-9.2215, -0.7408, 4.5815], [-9.2229, -11.1595, -2.7434], [-1.8654, -3.7117, -0.9401], [-9.208, -14.1061, -11.9157], [-1.836, -0.7647, 0.9189], [-1.8441, -11.1531, -6.4117], [-9.5188, -3.6683, -4.5829], [-9.2227, -14.0806, -8.2533], [-9.2117, -0.7644, -2.7518], [-9.2198, -11.1532, -10.087], [-9.2411, -3.7115, -0.8932], [-7.3756, -6.6898, -8.2469], [-7.3756, -8.2166, -10.0879], [-7.3756, -3.7129, 4.5665], [-7.3756, -11.1481, -8.2509], [-5.5434, -14.1061, -11.9157], [-12.9154, -0.7647, 0.9188], [-12.9072, -11.1531, -6.4116], [-7.3758, -4.5896, -4.5829], [2.1431, -3.6684, 2.7498], [-3.6928, -13.2913, -10.0834], [-11.0635, -1.5697, -0.9165], [-9.2123, -5.8616, 0.9139], [-9.2271, -9.0312, -4.5829], [-7.3758, -13.2871, -6.4218], [-7.3757, -1.6852, -4.5828], [-7.3757, -13.287, -2.744], [-7.3758, -1.5325, -0.8848], [-7.3757, -13.2906, -13.7488], [-7.3757, -1.5546, 2.7499], [-5.5476, -5.8461, -2.764], [-5.52, -9.0146, -8.2604], [-5.5387, -5.8615, 0.914], [-5.5238, -9.0311, -4.583], [-12.9144, -5.8615, -2.7473], [-5.5198, -9.0146, -0.9055], [-3.683, -13.2913, -6.4152], [-11.0361, -1.5349, 2.7499], [-11.0586, -13.2913, -10.0834], [-3.6879, -1.5697, -0.9165], [-11.0685, -13.2913, -6.4152], [-3.7154, -1.5348, 2.75], [-1.8367, -5.8615, -2.7473], [-9.2311, -9.0146, -0.9056], [-9.2035, -5.8461, -6.4021], [-1.8453, -9.0073, -4.583], [-9.2036, -5.8462, -2.7639], [-9.231, -9.0146, -8.2604], [-7.3758, -13.2905, -10.0826], [-7.3757, -1.5328, 6.3847], [-5.5475, -5.8463, -6.4022], [-12.9057, -9.0074, -4.583]]}}}], "hops, with energies likewise": [{"hop": 1, "from form": 1, "to form": 1, "moves": ["Si goes 1.8 Å, from off the sites to Si's site", "Si goes 1.8 Å, from Si's site to off the sites"], "saddle, eV": {"r²SCAN": 0.85, "PBEsol": 0.89, "RPBE": 0.79}, "r²SCAN Vineyard prefactor from form 1, THz": 2.6}, {"hop": 2, "from form": 1, "to form": 1, "moves": ["Si goes 1.81 Å, from Si's site to off the sites", "Si goes 1.81 Å, from off the sites to Si's site"], "saddle, eV": {"r²SCAN": 0.99, "PBEsol": 1.02, "RPBE": 0.9}, "r²SCAN Vineyard prefactor from form 1, THz": 7.9}, {"hop": 3, "from form": 1, "to form": 1, "moves": ["Si goes 2.1 Å, from Si's site to Si's site", "Si goes 1.97 Å along about ⟨010⟩, from off the sites to Si's site", "Si goes 1.97 Å along about ⟨010⟩, from Si's site to off the sites"], "saddle, eV": {"r²SCAN": 1.19, "PBEsol": 0.93, "RPBE": 0.99}, "r²SCAN Vineyard prefactor from form 1, THz": 32.0}, {"hop": 4, "from form": 1, "to form": 1, "moves": ["Si goes 2.03 Å, from Si's site to off the sites", "Si goes 2.03 Å, from off the sites to Si's site"], "saddle, eV": {"r²SCAN": 1.28, "PBEsol": 1.25, "RPBE": 1.18}, "r²SCAN Vineyard prefactor from form 1, THz": 17.0}], "directions": {"along a": {"the hops in one period of r²SCAN's route, each in some orientation and sense": [1], "limiting hop": {"r²SCAN": 1, "PBEsol": 1, "RPBE": 1}, "migration barrier, eV": {"r²SCAN": 0.85, "PBEsol": 0.89, "RPBE": 0.79, "spread": "0.10 eV, or 12% of their mean size"}, "activation energy, with its formation, eV": {"r²SCAN": 3.74, "PBEsol": 3.82, "RPBE": 3.61, "spread": "0.21 eV, or 6% of their mean size"}, "r²SCAN migration volume": 3.5, "rates": {"r²SCAN unstable mode, i THz": 4.2, "r²SCAN Vineyard prefactor from form 1, in the fixed cell, THz": 2.6, "prefactor with thermal expansion, as used, THz": 7.2, "log10 of the passages over one such saddle each way, per second, over the number of defects in the lowest form": {"100 °C": {"r²SCAN": 1.4, "PBEsol": 0.8, "RPBE": 2.2, "spread": 1.4}, "300 °C": {"r²SCAN": 5.4, "PBEsol": 5.0, "RPBE": 5.9, "spread": 0.9}, "400 °C": {"r²SCAN": 6.5, "PBEsol": 6.2, "RPBE": 7.0, "spread": 0.8}}}, "log10 of the defect's own diffusion coefficient at 300 °C, in cm²/s": {"r²SCAN": -9.4, "PBEsol": -9.8, "RPBE": -8.9}, "limiting saddle, in r²SCAN": {"moving atoms": [{"element": "Si", "off the straight line": 0.04, "neighbours": {"Si": "1 at 2.22, 2 at 2.26, 1 at 2.63, 1 at 2.75", "Zr": "1 at 2.72, 2 at 2.75"}}, {"element": "Si", "off the straight line": 0.04, "neighbours": {"Si": "1 at 2.22, 2 at 2.26, 1 at 2.63, 1 at 2.75", "Zr": "1 at 2.72, 2 at 2.75"}}], "structure": {"elements, in order": "Si65Zr32", "positions": [[-11.0475, -6.6755, -0.9288], [-11.0651, -8.2167, -2.7516], [-11.0808, -3.7161, -2.7589], [-3.6885, -11.1477, -8.2488], [-9.2252, -14.0918, -4.5829], [-9.2238, -0.7473, 0.9161], [-9.2212, -11.155, -6.4164], [-9.0889, -3.7092, 2.7498], [-7.3869, -6.7255, -4.583], [-7.3786, -8.2199, -6.4259], [-7.4427, -3.6736, -6.6301], [-7.3781, -11.1497, -4.5829], [-7.3915, -6.6755, -0.9044], [-7.3786, -8.2199, -2.74], [-7.4426, -3.6737, -2.5358], [-7.375, -11.1477, -0.9171], [-7.3677, -6.6848, 2.7498], [-7.374, -8.2167, 0.9185], [-7.3583, -3.7161, 0.9258], [-7.3727, -11.1488, -11.9157], [-5.5317, -14.0931, -8.2564], [-5.5317, -0.7875, -2.763], [-5.5317, -11.1503, -10.0844], [-5.5317, -3.7085, -0.8853], [-5.5317, -14.0769, -4.5829], [-5.5317, -0.7431, 0.9238], [-5.5317, -11.1491, -6.4174], [-5.5317, -3.7123, 2.7498], [-12.9073, -14.0931, -8.2423], [-5.5317, -0.743, 4.576], [-5.5317, -11.1491, -2.7485], [-12.9073, -3.7086, -0.9478], [-3.6765, -6.7255, -4.583], [-3.6849, -8.2199, -6.4259], [-10.9964, -3.6737, 0.7027], [-3.6853, -11.1497, -4.583], [-3.6719, -6.6755, -0.9044], [-3.6849, -8.2199, -2.74], [-3.6208, -3.6737, -2.5358], [-11.0641, -11.1477, -8.2498], [-11.0713, -6.6848, -4.583], [-11.0651, -8.2166, -6.4143], [-3.7052, -3.7161, 0.9258], [-11.0664, -11.1488, -4.583], [-1.8439, -14.0737, -8.2493], [-9.2238, -0.7472, 4.5836], [-9.2213, -11.155, -2.7495], [-1.8439, -3.7208, -0.9166], [-9.2138, -14.0918, -11.9157], [-1.8396, -0.7473, 0.9161], [-1.8421, -11.155, -6.4164], [-9.3501, -3.7093, -4.5829], [-9.2195, -14.0738, -8.2493], [-9.2152, -0.7473, -2.7492], [-9.2178, -11.155, -10.0822], [-9.2195, -3.7207, -0.9166], [-7.3915, -6.6755, -8.2616], [-7.374, -8.2167, -10.0844], [-7.3582, -3.7161, 4.5739], [-7.375, -11.1477, -8.2489], [-5.5317, -14.1097, -11.9157], [-12.9073, -0.7875, 0.9299], [-12.9074, -11.1503, -6.4142], [-6.6414, -4.2035, -4.583], [2.9535, -4.2035, 2.7498], [-3.6928, -13.2897, -10.0821], [-11.0642, -1.5456, -0.941], [-9.2011, -5.863, 0.9154], [-9.2255, -9.0186, -4.583], [-7.375, -13.2863, -6.4194], [-7.4169, -1.5953, -4.5829], [-7.375, -13.2863, -2.7464], [-7.3748, -1.5456, -0.8921], [-7.3707, -13.2897, -13.7494], [-7.3679, -1.5556, 2.7499], [-5.5317, -5.8837, -2.7118], [-5.5317, -9.0024, -8.2491], [-5.5317, -5.8679, 0.9157], [-5.5317, -9.0035, -4.583], [-12.9073, -5.8679, -2.7488], [-5.5317, -9.0024, -0.9168], [-3.6884, -13.2863, -6.4194], [-11.0221, -1.5953, 2.7499], [-11.064, -13.2863, -10.0792], [-3.6886, -1.5456, -0.8921], [-11.0684, -13.2897, -6.4166], [-3.6955, -1.5556, 2.7499], [-1.8255, -5.863, -2.7486], [-9.2195, -9.0119, -0.9166], [-9.2379, -5.863, -6.4173], [-1.838, -9.0186, -4.583], [-9.2379, -5.863, -2.7486], [-9.2195, -9.0119, -8.2494], [-7.3706, -13.2897, -10.0821], [-7.3748, -1.5456, 6.3918], [-5.5317, -5.8837, -6.4542], [-12.9073, -9.0111, -4.583]]}}}, "along b": {"the hops in one period of r²SCAN's route, each in some orientation and sense": [4, 3], "limiting hop": {"r²SCAN": 4, "PBEsol": 4, "RPBE": 4}, "migration barrier, eV": {"r²SCAN": 1.28, "PBEsol": 1.25, "RPBE": 1.18, "spread": "0.10 eV, or 8% of their mean size"}, "activation energy, with its formation, eV": {"r²SCAN": 4.17, "PBEsol": 4.18, "RPBE": 4.0, "spread": "0.18 eV, or 4% of their mean size"}, "r²SCAN migration volume": 2.5, "rates": {"r²SCAN unstable mode, i THz": 2.7, "r²SCAN Vineyard prefactor from form 1, in the fixed cell, THz": 17.0, "prefactor with thermal expansion, as used, THz": 34.0, "log10 of the passages over one such saddle each way, per second, over the number of defects in the lowest form": {"100 °C": {"r²SCAN": -3.7, "PBEsol": -3.3, "RPBE": -2.4, "spread": 1.3}, "300 °C": {"r²SCAN": 2.3, "PBEsol": 2.6, "RPBE": 3.2, "spread": 0.9}, "400 °C": {"r²SCAN": 4.0, "PBEsol": 4.2, "RPBE": 4.7, "spread": 0.7}}}, "log10 of the defect's own diffusion coefficient at 300 °C, in cm²/s": {"r²SCAN": -11.8, "PBEsol": -11.4, "RPBE": -10.8}, "limiting saddle, in r²SCAN": {"moving atoms": [{"element": "Si", "off the straight line": 0.08, "neighbours": {"Si": "1 at 2.26, 1 at 2.38, 1 at 2.41, 1 at 2.43, 1 at 2.55", "Zr": "1 at 2.69, 1 at 2.72, 1 at 2.89"}, "Bader charge": -0.47, "Bader volume": 15.4}, {"element": "Si", "off the straight line": 0.03, "neighbours": {"Si": "1 at 2.26, 1 at 2.41, 1 at 2.43, 1 at 2.50, 1 at 2.55", "Zr": "1 at 2.71, 1 at 2.73, 1 at 2.81"}, "Bader charge": -0.43, "Bader volume": 15.6}], "structure": {"elements, in order": "Si65Zr32", "positions": [[-11.0552, -6.6776, -0.9279], [-11.0551, -8.221, -2.7544], [-11.2071, -3.7148, -2.6152], [-3.6833, -11.1451, -8.2579], [-9.2027, -14.0714, -4.5948], [-9.1977, -0.7453, 0.9055], [-9.2123, -11.1574, -6.427], [-9.1913, -3.7168, 2.7281], [-7.3714, -6.8053, -4.5906], [-7.3734, -8.2445, -6.4445], [-8.7733, -2.9671, -6.4318], [-7.3669, -11.1551, -4.593], [-7.3666, -6.6856, -0.9288], [-7.3635, -8.2684, -2.7366], [-7.3975, -3.7142, -2.6565], [-7.3665, -11.1444, -0.9239], [-7.366, -6.6847, 2.7383], [-7.3671, -8.2153, 0.9097], [-7.3772, -3.7205, 0.9044], [-7.3672, -11.1439, -11.9157], [-5.512, -14.0951, -8.2561], [-5.5058, -0.7702, -2.751], [-5.5219, -11.1467, -10.0892], [-5.5303, -3.7171, -0.9359], [-5.5183, -14.1002, -4.5871], [-5.5251, -0.7605, 0.9073], [-5.5253, -11.1517, -6.4284], [-5.5552, -3.7207, 2.7395], [-12.8992, -14.1089, -8.2511], [-5.5148, -0.7685, 4.572], [-5.5217, -11.1523, -2.7544], [-12.9563, -3.7129, -0.8596], [-3.6756, -6.6875, -4.5922], [-3.6832, -8.209, -6.4213], [-11.0217, -3.7171, 0.8758], [-3.6784, -11.144, -4.5821], [-3.6884, -6.6698, -0.9358], [-3.6864, -8.2157, -2.7574], [-3.6845, -3.7159, -2.7355], [-11.0568, -11.1515, -8.2525], [-11.0741, -6.6885, -4.5833], [-11.0521, -8.1954, -6.426], [-3.8333, -3.737, 0.9177], [-11.0606, -11.1492, -4.5924], [-1.8354, -14.0075, -8.2836], [-9.2044, -0.7283, 4.5771], [-9.2087, -11.1542, -2.7552], [-1.816, -3.769, -1.1733], [-9.2083, -14.0298, -11.8918], [-1.8305, -0.5787, 0.9081], [-1.8341, -11.1437, -6.4195], [-9.5403, -3.7709, -4.3237], [-9.2092, -14.0744, -8.2545], [-9.2181, -0.7429, -2.7526], [-9.2104, -11.1513, -10.0887], [-9.2138, -3.7191, -0.9204], [-7.3785, -6.654, -8.2401], [-7.3673, -8.2055, -10.0817], [-7.3413, -3.7184, 4.557], [-7.3662, -11.1483, -8.2537], [-5.5285, -14.1145, -11.9237], [-12.915, -0.7934, 0.917], [-12.8926, -11.1508, -6.4221], [-7.3185, -4.3634, -5.1184], [2.1539, -3.6769, 2.7226], [-3.6855, -13.2847, -10.0974], [-11.0496, -1.5614, -0.9144], [-9.2043, -5.8699, 0.9017], [-9.2149, -9.0206, -4.591], [-7.3607, -13.2903, -6.4266], [-7.3867, -1.6078, -4.5637], [-7.3566, -13.2871, -2.7544], [-7.3657, -1.566, -0.9251], [-7.3656, -13.2799, -13.7526], [-7.3654, -1.5691, 2.738], [-5.5308, -5.8492, -2.7729], [-5.5206, -9.0095, -8.26], [-5.5416, -5.8763, 0.8988], [-5.5245, -9.025, -4.5925], [-12.9148, -5.8729, -2.7524], [-5.5182, -9.0136, -0.919], [-3.6821, -13.2746, -6.4207], [-11.018, -1.5359, 2.7423], [-11.0596, -13.285, -10.0788], [-3.6593, -1.5831, -0.9081], [-11.0562, -13.2939, -6.4207], [-3.6771, -1.5733, 2.7266], [-1.8323, -5.8961, -2.7789], [-9.2158, -9.0136, -0.9177], [-9.2398, -5.8189, -6.3952], [-1.8328, -9.0096, -4.586], [-9.2185, -5.8895, -2.7439], [-9.2188, -9.0115, -8.2619], [-7.3555, -13.2889, -10.0809], [-7.3867, -1.5404, 6.3785], [-5.4949, -5.8882, -6.4105], [-12.9008, -9.0101, -4.589]]}}}, "along c": {"the hops in one period of r²SCAN's route, each in some orientation and sense": [2], "limiting hop": {"r²SCAN": 2, "PBEsol": 3, "RPBE": 2}, "migration barrier, eV": {"r²SCAN": 0.99, "PBEsol": 0.93, "RPBE": 0.9, "spread": "0.08 eV, or 9% of their mean size"}, "activation energy, with its formation, eV": {"r²SCAN": 3.88, "PBEsol": 3.86, "RPBE": 3.72, "spread": "0.16 eV, or 4% of their mean size"}, "r²SCAN migration volume": 3.6, "rates": {"r²SCAN unstable mode, i THz": 4.5, "r²SCAN Vineyard prefactor from form 1, in the fixed cell, THz": 7.9, "prefactor with thermal expansion, as used, THz": 22.0, "prefactor in a method with another limiting hop or lowest form, from r²SCAN's vibrations of those, with thermal expansion, as used, THz": {"PBEsol": 24.0}, "log10 of the passages over one such saddle each way, per second, over the number of defects in the lowest form": {"100 °C": {"r²SCAN": 0.0, "PBEsol": 0.9, "RPBE": 1.2, "spread": 1.2}, "300 °C": {"r²SCAN": 4.7, "PBEsol": 5.2, "RPBE": 5.4, "spread": 0.7}, "400 °C": {"r²SCAN": 6.0, "PBEsol": 6.5, "RPBE": 6.6, "spread": 0.6}}}, "log10 of the defect's own diffusion coefficient at 300 °C, in cm²/s": {"r²SCAN": -10.2, "PBEsol": -10.0, "RPBE": -9.4}, "limiting saddle, in r²SCAN": {"moving atoms": [{"element": "Si", "off the straight line": 0.05, "neighbours": {"Si": "3 at 2.28, 1 at 2.60, 1 at 2.69", "Zr": "1 at 2.73, 2 at 2.75"}, "Bader charge": -0.48, "Bader volume": 15.4}, {"element": "Si", "off the straight line": 0.05, "neighbours": {"Si": "3 at 2.28, 1 at 2.60, 1 at 2.69", "Zr": "1 at 2.73, 2 at 2.75"}, "Bader charge": -0.48, "Bader volume": 15.4}], "structure": {"elements, in order": "Si65Zr32", "positions": [[-11.088, -6.6737, -0.9025], [-11.0713, -8.1918, -2.7498], [-11.1132, -3.705, -2.7497], [-3.6906, -11.1495, -8.2493], [-9.2151, -14.0717, -4.5856], [-9.2175, -0.7463, 0.915], [-9.2194, -11.1514, -6.4192], [-9.2045, -3.7118, 2.7547], [-7.3756, -6.7382, -4.5829], [-7.3756, -8.2436, -6.433], [-7.3757, -3.7059, -6.5272], [-7.3756, -11.1477, -4.584], [-7.3756, -6.7382, -0.9167], [-7.3756, -8.2497, -2.7498], [-7.3756, -4.2362, -1.6085], [-7.3756, -11.1477, -0.9155], [-7.3757, -6.6786, 2.7471], [-7.3756, -8.2436, 0.9335], [-7.3757, -3.7059, 1.0277], [-7.3756, -11.1484, -11.913], [-5.5358, -14.102, -8.261], [-5.5596, -0.8004, -2.7498], [-5.5324, -11.1539, -10.0825], [-5.2948, -3.6714, -0.8779], [-5.5361, -14.0718, -4.5856], [-5.5337, -0.7464, 0.915], [-5.5319, -11.1514, -6.4192], [-5.5467, -3.7118, 2.7546], [-12.9117, -14.0718, -8.2467], [-5.5423, -0.7362, 4.5831], [-5.5278, -11.151, -2.7497], [-12.9224, -3.7118, -0.9213], [-3.6632, -6.6737, -4.5971], [-3.6878, -8.2117, -6.4162], [-11.0635, -3.7163, 0.9166], [-3.685, -11.1495, -4.5829], [-3.6632, -6.6737, -0.9024], [-3.68, -8.1919, -2.7497], [-3.6381, -3.705, -2.7497], [-11.0606, -11.1495, -8.2493], [-11.088, -6.6737, -4.5971], [-11.0634, -8.2117, -6.4162], [-3.6878, -3.7163, 0.9166], [-11.0662, -11.1495, -4.5829], [-1.8395, -14.0718, -8.2467], [-9.2089, -0.7361, 4.583], [-9.2234, -11.151, -2.7497], [-1.8289, -3.7118, -0.9214], [-9.2154, -14.1019, -11.9041], [-1.8419, -0.7464, 0.9183], [-1.8437, -11.1514, -6.4131], [-9.4565, -3.6715, -4.6216], [-9.2154, -14.1019, -8.261], [-9.1917, -0.8003, -2.7498], [-9.2189, -11.1539, -10.0825], [-9.4564, -3.6715, -0.8778], [-7.3756, -6.6786, -8.2467], [-7.3756, -8.2103, -10.0825], [-7.3756, -3.712, 4.583], [-7.3756, -11.1484, -8.252], [-5.5358, -14.1019, -11.9041], [-12.9093, -0.7464, 0.9183], [-12.9075, -11.1514, -6.4131], [-7.3756, -4.2362, -3.8911], [2.0809, -3.6714, 2.7112], [-3.6882, -13.2892, -10.0825], [-11.0912, -1.5404, -0.919], [-9.2194, -5.858, 0.9173], [-9.2222, -9.0105, -4.5844], [-7.3756, -13.2886, -6.4241], [-7.3756, -1.6021, -4.6212], [-7.3756, -13.2797, -2.7497], [-7.3756, -1.6022, -0.8783], [-7.3756, -13.2886, -13.741], [-7.3756, -1.5542, 2.756], [-5.4881, -5.8809, -2.7498], [-5.5325, -9.0132, -8.2534], [-5.5319, -5.858, 0.9173], [-5.5291, -9.0105, -4.5844], [-12.9191, -5.8612, -2.7498], [-5.5291, -9.0105, -0.9151], [-3.6878, -13.2891, -6.4161], [-11.0356, -1.5404, 2.7523], [-11.063, -13.2892, -10.0825], [-3.66, -1.5404, -0.919], [-11.0634, -13.2891, -6.4161], [-3.7156, -1.5404, 2.7523], [-1.8321, -5.8612, -2.7498], [-9.2222, -9.0105, -0.9151], [-9.2194, -5.858, -6.4168], [-1.8431, -9.0132, -4.5789], [-9.2631, -5.881, -2.7498], [-9.2187, -9.0132, -8.2534], [-7.3756, -13.2962, -10.0825], [-7.3756, -1.5542, 6.4101], [-5.5318, -5.858, -6.4168], [-12.9081, -9.0132, -4.5789]]}}}}, "for reference, copper's vacancy, calculated alike": {"migration barrier, eV": {"r²SCAN": 0.81, "PBEsol": 0.82, "RPBE": 0.69}, "activation energy, with its formation, eV": {"r²SCAN": 1.96, "PBEsol": 2.07, "RPBE": 1.68}}, "run_times": ["r²SCAN relaxation of the crystal, and its stresses in each functional, in our DFT code (6 atoms): 92 s on 16 vCPUs (AMD EPYC).", "r²SCAN relaxation in our DFT code (96 atoms): 10 s on 16 vCPUs (AMD EPYC).", "r²SCAN single point, with a search for lower electronic states, in our DFT code, 2 runs (96 to 97 atoms): 16 to 18 s each on one H200.", "PBEsol single point, with a search for lower electronic states, in our DFT code, 2 runs (96 to 97 atoms): 15 to 18 s each on one H200.", "RPBE single point, with a search for lower electronic states, in our DFT code, 2 runs (96 to 97 atoms): 13 to 15 s each on one H200.", "r²SCAN vibrations in our DFT code, 6 runs (96 to 97 atoms): 11 to 380 s each on one H200.", "search for forms and paths on a learned potential (97 atoms): 971 s on 16 vCPUs (AMD EPYC).", "r²SCAN single points on proposed structures in our DFT code, 2 runs (97 atoms): 40 to 118 s each on 16 vCPUs (AMD EPYC).", "r²SCAN relaxation in our DFT code (97 atoms): 11 s on one H200.", "r²SCAN climbing-image elastic band in our DFT code, 4 runs (97 atoms): 186 to 216 s each on 16 vCPUs (AMD EPYC).", "r²SCAN single point, with a search for lower electronic states, in our DFT code, 4 runs (97 atoms): 274 to 418 s each on 16 vCPUs (AMD EPYC).", "PBEsol single point, with a search for lower electronic states, in our DFT code, 4 runs (97 atoms): 169 to 231 s each on 16 vCPUs (AMD EPYC).", "RPBE single point, with a search for lower electronic states, in our DFT code, 4 runs (97 atoms): 164 to 215 s each on 16 vCPUs (AMD EPYC)."]}